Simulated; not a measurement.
{"formula": "La3Ge6N11", "space_group": "P4bm", "property": "effective masses", "method": {"name": "r²SCAN without spin–orbit coupling or phonons, as the bare bands' conductivity masses, averaged over each edge's carriers at 300 K", "program": "The DFT code and BoltzTraP2 26.3.1", "known_error": "In our tests against HSE06 with spin–orbit coupling, r²SCAN's mean masses were 8% off for the electrons of 12 semiconductors and 13% off for the holes of nine, which were mostly too light."}, "notes": ["A carrier's mass is the harmonic mean over directions.", "The distance to the next band is the least at one k-point, among the states within 0.1 eV of the edge.", "The remaining notes are on the crystal's structure and ground state.", "The gap in r²SCAN is typically 20 to 30% too narrow, by our tests."], "caution": "Some of these results are doubtful; see the notes after them.", "structure": {"cell": {"a": 10.536, "c": 5.115}, "sites": [["La", "2a", 0, 0, 0], ["La", "4c", 0.1797, 0.6797, 0.0108], ["Ge", "4c", 0.3811, 0.8811, 0.063], ["Ge", "8d", 0.079, 0.2084, 0.547], ["N", "2b", 0.5, 0, 0.1143], ["N", "4c", 0.3487, 0.8487, 0.7108], ["N", "8d", 0.0788, 0.2214, 0.1877], ["N", "8d", 0.0804, 0.8177, 0.678]], "relaxed_in": "r²SCAN", "starting_structure": "a guess, made by putting other elements into another crystal's structure, and relaxing or resizing it with learned potentials"}, "values": {"electron_mass_mₑ": 1.5, "electron_masses_by_direction_mₑ": {"in the ab plane": 1.8, "along c": 1.1}, "electron_density_of_states_mass_mₑ": 1.9, "effective_density_of_conduction_states_at_300_K_per_cm3": 6.4e+19, "conduction_bottom_at": "Z", "distance_to_the_next_conduction_band_eV": 0.01, "hole_mass_mₑ": 2.5, "hole_masses_by_direction_mₑ": {"in the ab plane": 3.2, "along c": 1.7}, "hole_density_of_states_mass_mₑ": 2.3, "effective_density_of_valence_states_at_300_K_per_cm3": 8.8e+19, "valence_top_at": "Z", "distance_to_the_next_valence_band_eV": 0.0}, "ground_state": {"method": "r²SCAN", "program": "dft", "energy_above_hull_meV_per_atom": 0, "magnetic_order": "none"}, "notes_on_the_results": {"notes": ["HSE06 puts the conduction bottom at Γ, so the electrons' masses may differ from these."]}, "run_times": {"this_property": ["r²SCAN single point with band energies, 6 runs (40 atoms, 24 k-points): from 14 s (bands at 18 k-points) to 3.9 min (bands at 320 k-points) on 16 vCPUs (AMD EPYC), summing to 11 min.", "BoltzTraP2, band interpolation and Boltzmann transport (40 atoms, 13 bands, 268 irreducible k-points): 8 s on 4 vCPUs (AMD EPYC).", "Together these used 2.9 vCPU-hours."]}}